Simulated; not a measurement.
{"reaction": "Mo(N(CH3)2)4 + Al(CH3)2Cl → Mo(N(CH3)2)3Cl + Al(N(CH3)2)(CH3)2", "what": "Exchange of ligands in the gas: N(CH3)2 on Mo changes places with Cl on the Al of Al(CH3)2Cl.", "about": "One reaction of two uncharged molecules in the gas. The first is a precursor for atomic layer or chemical vapour deposition, a fragment of one or the product of its earlier exchanges, and the other a co-reactant, etchant, by-product or radical that it may meet. Such reactions run where doses overlap, and are only analogues of those on a surface. The reaction was listed by rule, so the same pair may react faster in another way, and its molecules may never have been made. Each is taken as a monomer, though some, such as BH3 and many of Al's, dimerise. Formulas show which atoms are joined, and no multiple bonds.", "method": {"program": "PySCF 2.15.1, in Gaussian basis sets with density fitting. Elements beyond Kr have scalar-relativistic core potentials, and lighter ones no relativity.", "search": "The learned potential OrbMol-v2 searched each molecule's shapes, conformers and spins. It sought the path from random guesses with the bonds half made, and by drawing the free molecules together, and followed each saddle down on both sides. Isomers of one complex are taken to interconvert freely.", "structures": "The lowest few forms of each molecule and the lowest path's saddles were relaxed in ωB97X-D3(BJ), in def2-TZVP with def2-SVP on C and H. So were that path's intermediates, and the reactants' complex and the deepest one where the potential binds them by over 34 kJ/mol, in one whole spin. That functional also gave the harmonic vibrations (by finite differences), the dipoles, the Mayer bond orders and the Hirshfeld charges, whose free atoms are spherical, spin-restricted Hartree–Fock ones. A structure that is marked as repeated is ωB97X-V's instead, as are its vibrations.", "energies": "Single points on those structures in def2-TZVPD, with no counterpoise correction. ωB97M-V is the main method, and each molecule has the spin that is lowest in it. Open shells are unrestricted, and so is a singlet saddle, pair's complex or molecule with a partly filled d shell, where ωB97X-D3(BJ) finds that lower. Those states were tested for stability only in that functional, from which the others start. The d⁰ molecules of Cr, Ru and Os were tested too, unless a doubt says otherwise, but are taken as open shells only where all four functionals prefer that by 8 kJ/mol or more, since exact exchange favours it. Other singlet molecules are restricted and untested. r²SCAN has no exact exchange, and usually puts barriers too low. Spin–orbit coupling is left out, but for the levels of free O, OH and halogen atoms, which are from separate first-order PBE0 runs in our DFT code.", "thermal_terms": "Ideal gases at 1 bar, of rigid rotors with unscaled harmonic vibrations, each in one conformer. The entropy of modes under about 100 cm⁻¹ is damped by Grimme's formula. All the methods share these terms.", "rates": "Transition-state theory from the free reactants over each saddle, with Eckart's tunnelling. That is in series with their meeting, as hard spheres 5 Å across, and with the products' parting, by detailed balance with such a meeting (or for a single product, with its falling apart at kT/h). They're forward rates, in the limit of high pressure, with any complex in a steady state. An error of 10 kJ/mol changes one eightfold at 300 °C. The shared entropies' error can be tenfold too, and isn't in the spread."}, "known_errors": ["Against measurements on small molecules, ωB97M-V missed three of our five marks. Its reaction enthalpies are off by 7 kJ/mol on average (8%) in 27 cases with no transition metal, which passed, and by 20 (24%) in 14 with one, which missed. Its 16 rates of abstraction are off threefold on average, which passed. Its 12 other rates are off twentyfold, and their changes between like cases by 106%, which missed. The worst are its only two of transition metals: Ti(NMe2)4 with NH3 is ten million times too slow, for no known reason, and Fe(CO)4 with H2, which changes spin, 20,000 times too fast. Its 20 activation energies are off by 7 kJ/mol (42%), which missed. In that order CCSD(T), which lacks that Ti case, is off by 6%, 16%, elevenfold, eightfold and 21%. Four more cases have no calculated rate. Nearly all the rates are of silanes and germanes, and none is of Mo, W, Ru, Rh or Ir, nor of an exchange between centres, a silylation, an addition to an oxo or a transfer of O.", "In 47 random cases with a rate, most of them small, a separate search from other random starts gave one over ten times higher in 1 (2%), by 300,000 times, and over ten times lower in 2.", "DFT refines only the potential's lowest saddle for a stage, unless that fails. "], "molecules": {"Mo(N(CH3)2)4": {"spin": "singlet", "reacting_bonds": ["Mo–N 1.93 Å, order 0.96"], "charges_e": ["Mo +0.64"], "dipole_D": 0.0, "symmetry_number": 4}, "Al(CH3)2Cl": {"spin": "singlet", "reacting_bonds": ["Al–Cl 2.11 Å, order 1.14"], "charges_e": ["Al +0.58"], "dipole_D": 2.18, "symmetry_number": 2}, "Mo(N(CH3)2)3Cl": {"spin": "singlet", "other_spins_over_it_kJ_mol": {"triplet": {"ωB97M-V": 15.7, "PW6B95-D3(BJ)": 16.7, "PBE0-D3(BJ)": 8.4, "r²SCAN-D4": 3.2}}, "reacting_bonds": ["Mo–Cl 2.31 Å, order 0.95"], "charges_e": ["Mo +0.60"], "dipole_D": 3.88, "symmetry_number": 1}, "Al(N(CH3)2)(CH3)2": {"spin": "singlet", "reacting_bonds": ["Al–N 1.78 Å, order 1.14"], "charges_e": ["Al +0.57"], "dipole_D": 0.17, "symmetry_number": 2}}, "reaction_enthalpy_at_298_K_kJ_mol": {"ωB97M-V": 8.4, "PW6B95-D3(BJ)": 6.1, "PBE0-D3(BJ)": 10.7, "r²SCAN-D4": 8.6, "range": "4.6 kJ/mol, 54% of their mean size", "signs": "agree"}, "of_which_zero_point_kJ_mol": 3.1, "reaction_entropy_at_298_K_J_mol_K": 9.6, "ωB97M-V_reaction_free_energy_at_1_bar_kJ_mol": {"100 °C": 4.7, "200 °C": 3.4, "300 °C": 2.2, "400 °C": 0.9}, "paths": [{"whole_spin": "singlet", "tries": 100, "path": "The lowest found. A lower one may exist.", "stages": [{"no_barrier": "On the potential the free reactants can fall together into an intermediate with both the old and the new bonds with no barrier. ωB97X-D3(BJ) single points at 21 places on that approach, from +7 to -165 kJ/mol over those molecules in their lowest spins, show none over 4 kJ/mol, though one between two of them wouldn't show, and that functional and basis tend to bind more than ωB97M-V does."}, {"no_barrier": "On the potential the free products can fall together into an intermediate with both the old and the new bonds with no barrier. ωB97X-D3(BJ) single points at 24 places on that approach, from +10 to -148 kJ/mol over those molecules in their lowest spins, show none over 4 kJ/mol, though one between two of them wouldn't show, and that functional and basis tend to bind more than ωB97M-V does."}], "lowest_complexes_found": [{"what": "an intermediate with both the old and the new bonds", "enthalpy_over_the_free_reactants_at_298_K_kJ_mol": {"ωB97M-V": -131.5, "PW6B95-D3(BJ)": -135.4, "PBE0-D3(BJ)": -121.5, "r²SCAN-D4": -120.8, "range": "14.6 kJ/mol, 11% of their mean size", "signs": "agree"}, "entropy_at_298_K_J_mol_K": -206.8, "parting": ["Mo–N 2.16 Å, order 0.51", "Al–Cl 2.22 Å, order 0.74"], "forming": ["Mo–Cl 2.77 Å, order 0.43", "Al–N 1.94 Å, order 0.56"], "charge_on_the_first_reactants_atoms_e": 0.23}]}], "rates": {"no_saddle": "The methods enter only by the reaction's free energy, so their agreement says nothing of the rate's error.", "°C": [100, 200, 300, 400], "log10_rate_constant_cm3_per_molecule_and_s": {"ωB97M-V": [-10.3, -10.1, -9.9, -9.8], "PW6B95-D3(BJ)": [-10.1, -9.9, -9.8, -9.7], "PBE0-D3(BJ)": [-10.6, -10.3, -10.0, -9.9], "r²SCAN-D4": [-10.3, -10.1, -9.9, -9.8], "range": [0.5, 0.4, 0.2, 0.2]}, "ωB97M-V_log10_chance_per_collision": [-0.8, -0.5, -0.4, -0.3], "ωB97M-V_limited_at_300_°C_by": "the products' parting, so this is only a ceiling, and the need to line up can make the real rate far lower"}, "run_times": ["search over shapes, conformers and spins, with the learned potential OrbMol-v2, 2 runs (29 to 37 atoms): 168 to 236 s each on 16 vCPUs (AMD EPYC).", "ωB97X-D3(BJ) relaxations and vibrations, and single points in four functionals, in PySCF, 2 runs (29 to 37 atoms): 5,296 to 9,004 s each on 16 vCPUs (AMD EPYC, Intel Xeon).", "search over shapes, conformers and spins, with the learned potential OrbMol-v2, 2 runs (10 to 18 atoms): 28 to 38 s each on 4 vCPUs (AMD EPYC).", "ωB97X-D3(BJ) relaxations and vibrations, and single points in four functionals, in PySCF (10 atoms): 141 s on 4 vCPUs (AMD EPYC).", "ωB97X-D3(BJ) relaxations and vibrations, and single points in four functionals, in PySCF (18 atoms): 494 s on 8 vCPUs (Intel Xeon).", "search for a reaction's path, with the learned potential OrbMol-v2 (47 atoms): 3,584 s on 16 vCPUs (AMD EPYC).", "ωB97X-D3(BJ) single points along a path, in PySCF, 2 runs (47 atoms): 4,239 to 6,683 s each on 32 vCPUs (AMD EPYC).", "ωB97X-D3(BJ) relaxation of a complex, its vibrations, and single points in four functionals, in PySCF, 2 runs (47 atoms): 11,813 to 16,656 s each on 32 vCPUs (AMD EPYC).", "ωB97X-V relaxation of a complex, its vibrations, and single points in four functionals, in PySCF (47 atoms): 27,913 s on 32 vCPUs (AMD EPYC)."]}